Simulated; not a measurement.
{"material": "One layer of HfSe₂ on one polar layer of CuBiP₂Se₆, in both of its polarities", "series": ["One layer of a semiconductor on one of CuBiP₂Se₆: the semiconductor, and with it the polar layer's strain changes", "One layer of HfSe₂ on one polar layer: the polar layer, and with it that layer's strain changes"], "method": "Plane-wave PAW DFT in VASP, with static nuclei and a dipole correction, for a free-standing stack. It's relaxed in r²SCAN+rVV10 at 600 eV and 6×6 k-points, and again in each of rev-vdW-DF2 and optB86b-vdW, on that method's own lattice. The cell has √3×√3 of the semiconductor, on its own lattice, over 1×1 of the polar layer, which is strained to fit it. Their lattices are 30° apart. HSE06-D3(BJ) gives single points on the r²SCAN+rVV10 structures, at 450 eV and 3×3 k-points. Levels are generalised Kohn–Sham ones, on the mesh and the lines of symmetry, or for HSE06 on its mesh and at the main method's edges and valleys. Spin–orbit coupling is left out unless it's named, and starts with spin were tried in r²SCAN+rVV10. Each layer's type of structure is assumed, and it may never have been made in that form. In each polarity, every registry in which the layers share a threefold axis was roughly relaxed in rev-vdW-DF2, with the semiconductor as it is and turned by 60°, and all methods take the lowest. No lower symmetry was tried. The FFT grids are set by hand, so that compared runs share them, and VASP warns wherever one is under its accurate size.", "definitions": "The binding energy is against the layers alone on the same lattice, per area of one interface, and a spacing is between the facing planes of atoms. The potential's step is the electrostatic potential in the vacuum above less that below, and so is positive where the dipole points up. An electron's vacuum level is that much higher below than above. The polarisation is the dipole per area, which is ε₀ times the step. The moved electrons are those that cross the middle of a gap as the layers are put together. A layer's edge is its highest filled or lowest empty state that lies mostly on its atoms, and is null if under 70% of that state does, if it may be a nearly free state, if the filled and empty bands cross, or if none was among the calculated bands.", "known_errors": ["These junctions weren't checked against measurements. The polar layer's strain moves its band edges, and a real junction would have a moiré in its place.", "These methods' gaps, HSE06's included, are usually under a free layer's quasiparticle gap, so they can close the gap, and move charge across it, where a real junction wouldn't.", "That coupling would move an edge on those atoms by tenths of an eV, and usually narrow the gap."], "doubts": ["HSE06-D3(BJ)'s energy between the polarities is probably too large. In the first four junctions with Cu it was about twice r²SCAN+rVV10's, and nearly all from D3's pairwise term."], "layers_from_the_bottom": [{"layer": "CuBiP₂Se₆", "structure": "of CuInP₂S₆'s type", "r²SCAN+rVV10": {"own_lattice_constant_A": 6.558, "strain_percent": -1.0, "size_of_its_own_step_V": 0.299}}, {"layer": "HfSe₂", "structure": "octahedral (T)", "r²SCAN+rVV10": {"own_lattice_constant_A": 3.748, "strain_percent": 0.0, "size_of_its_own_step_V": 0.0}}], "polarities": {"its dipole towards the semiconductor, which lies on its side with the Cu": {"binding_energy_meV_per_A2": {"r²SCAN+rVV10": 17.31}, "spacing_A": {"r²SCAN+rVV10": 3.2, "rev-vdW-DF2": 3.11, "optB86b-vdW": 3.11}, "potential's_step_V": {"r²SCAN+rVV10": 0.217, "rev-vdW-DF2": 0.203, "optB86b-vdW": 0.204, "HSE06-D3(BJ)": 0.237}, "electrons_moved_up_to_the_semiconductor_1e12_per_cm2": {"r²SCAN+rVV10": [1.8]}, "gap_eV": {"r²SCAN+rVV10": 0.745, "rev-vdW-DF2": 0.469, "optB86b-vdW": 0.456, "HSE06": 1.191}, "valence_and_conduction_edges_against_the_vacuum_above_eV": {"r²SCAN+rVV10": [-5.724, -4.979], "rev-vdW-DF2": [-5.652, -5.183], "optB86b-vdW": [-5.599, -5.143], "HSE06": [-6.013, -4.823]}, "their_places_in_the_common_cell's_folded_zone": {"r²SCAN+rVV10": ["0.50 of the way from Γ to M, with 98% and 2% on the layers from the bottom", "M, with 1% and 99% on the layers from the bottom"], "HSE06": ["0.50 of the way from Γ to M, with 97% and 3% on the layers from the bottom", "M, with 1% and 99% on the layers from the bottom"]}, "alignment": {"r²SCAN+rVV10": "staggered, with the valence edge on the polar layer and the conduction edge on the semiconductor", "rev-vdW-DF2": "mixed, with the valence edge on both and the conduction edge on the semiconductor", "optB86b-vdW": "mixed, with the valence edge on both and the conduction edge on the semiconductor", "HSE06": "staggered, with the valence edge on the polar layer and the conduction edge on the semiconductor"}, "semiconductor's_valence_and_conduction_edges_over_the_polar_layer's_eV": {"r²SCAN+rVV10": [-0.199, -0.995], "rev-vdW-DF2": [null, -0.789], "optB86b-vdW": [null, -0.825], "HSE06": [-0.091, -1.077]}, "semiconductor's_edges_against_the_vacuum_below_the_polar_layer_eV": {"r²SCAN+rVV10": [-6.14, -5.196], "rev-vdW-DF2": [null, -5.386], "optB86b-vdW": [null, -5.347], "HSE06": [-6.342, -5.06]}}, "its dipole away from the semiconductor, which lies on its side without the Cu": {"binding_energy_meV_per_A2": {"r²SCAN+rVV10": 16.71}, "spacing_A": {"r²SCAN+rVV10": 3.21, "rev-vdW-DF2": 3.12, "optB86b-vdW": 3.12}, "potential's_step_V": {"r²SCAN+rVV10": -0.368, "rev-vdW-DF2": -0.419, "optB86b-vdW": -0.424, "HSE06-D3(BJ)": -0.34}, "electrons_moved_up_to_the_semiconductor_1e12_per_cm2": {"r²SCAN+rVV10": [1.72]}, "gap_eV": {"r²SCAN+rVV10": 0.949, "rev-vdW-DF2": 0.523, "optB86b-vdW": 0.516, "HSE06": 1.297}, "valence_and_conduction_edges_against_the_vacuum_above_eV": {"r²SCAN+rVV10": [-5.918, -4.969], "rev-vdW-DF2": [-5.69, -5.167], "optB86b-vdW": [-5.642, -5.127], "HSE06": [-6.111, -4.814]}, "their_places_in_the_common_cell's_folded_zone": {"r²SCAN+rVV10": ["Γ, with 2% and 98% on the layers from the bottom", "M, with 2% and 98% on the layers from the bottom"], "HSE06": ["Γ, with 0% and 100% on the layers from the bottom", "M, with 1% and 99% on the layers from the bottom"]}, "alignment": {"r²SCAN+rVV10": "straddling, with the valence edge on the semiconductor and the conduction edge on the semiconductor", "rev-vdW-DF2": "straddling, with the valence edge on the semiconductor and the conduction edge on the semiconductor", "optB86b-vdW": "straddling, with the valence edge on the semiconductor and the conduction edge on the semiconductor", "HSE06": "straddling, with the valence edge on the semiconductor and the conduction edge on the semiconductor"}, "semiconductor's_valence_and_conduction_edges_over_the_polar_layer's_eV": {"r²SCAN+rVV10": [0.084, -0.711], "rev-vdW-DF2": [0.306, -0.443], "optB86b-vdW": [0.301, -0.481], "HSE06": [0.181, -0.795]}, "semiconductor's_edges_against_the_vacuum_below_the_polar_layer_eV": {"r²SCAN+rVV10": [-5.55, -4.601], "rev-vdW-DF2": [-5.271, -4.748], "optB86b-vdW": [-5.219, -4.703], "HSE06": [-5.771, -4.474]}}}, "changes_as_the_dipole_turns_towards_the_semiconductor": {"energy_meV_per_A2": {"r²SCAN+rVV10": -0.6, "rev-vdW-DF2": -0.24, "optB86b-vdW": -0.3, "HSE06-D3(BJ)": -1.83}, "methods_agree_on_the_lower_polarity": "yes", "potential's_step_V": {"r²SCAN+rVV10": 0.585, "rev-vdW-DF2": 0.623, "optB86b-vdW": 0.628, "HSE06-D3(BJ)": 0.577}, "mean_electrostatic_potential_at_the_semiconductor's_atoms_over_the_polar_layer's_V": {"r²SCAN+rVV10": 0.288, "rev-vdW-DF2": 0.311, "optB86b-vdW": 0.314, "HSE06": 0.281}, "semiconductor's_valence_edge_over_the_polar_layer's_eV": {"r²SCAN+rVV10": -0.283, "HSE06": -0.272, "methods_agree_on_the_sign": "yes"}, "semiconductor's_conduction_edge_over_the_polar_layer's_eV": {"r²SCAN+rVV10": -0.284, "rev-vdW-DF2": -0.346, "optB86b-vdW": -0.344, "HSE06": -0.282, "methods_agree_on_the_sign": "yes"}}, "r²SCAN+rVV10_structure_with_the_dipole_towards_the_semiconductor": {"cell_A": [[5.6225, -3.2462, 0.0], [5.6225, 3.2462, 0.0], [0.0, 0.0, 24.0]], "fractional_positions": {"Cu": "0.0000 0.0000 0.4228", "Bi": "0.3333 0.3333 0.3552", "P": "0.6667 0.6667 0.4130; 0.6667 0.6667 0.3181", "Se": "0.6493 0.9973 0.4434; 0.3202 0.9580 0.2936; 0.3534 0.6493 0.4434; 0.7218 0.3202 0.2936; 0.9973 0.3534 0.4434; 0.9580 0.7218 0.2936; 0.3327 0.0000 0.5766; 0.6663 0.0000 0.7066; 0.6673 0.3327 0.5766; 0.0000 0.3337 0.7066; 0.0000 0.6673 0.5766; 0.3337 0.6663 0.7066", "Hf": "0.0000 0.0000 0.6417; 0.3333 0.3333 0.6415; 0.6667 0.6667 0.6416"}}, "run_times": ["r²SCAN+rVV10 relaxation in VASP, 2 runs (3 atoms): 133 to 221 s each on 8 vCPUs (AMD EPYC).", "r²SCAN+rVV10 relaxation in VASP, 4 runs (10 atoms): 588 to 2,035 s each on 16 vCPUs (AMD EPYC).", "rev-vdW-DF2 relaxation in VASP (3 atoms): 160 s on 8 vCPUs (AMD EPYC).", "rev-vdW-DF2 relaxation in VASP, 16 runs (10 to 19 atoms): 658 to 2,965 s each on 16 vCPUs (AMD EPYC, Intel Xeon).", "r²SCAN+rVV10 relaxation in VASP, 2 runs (19 atoms): 1,845 to 3,345 s each on 32 vCPUs (AMD EPYC).", "r²SCAN+rVV10 single point and bands in VASP, 2 runs (19 atoms): 2,021 to 2,434 s each on 32 vCPUs (AMD EPYC).", "r²SCAN+rVV10 single points in VASP (9 atoms): 586 s on 16 vCPUs (Intel Xeon).", "rev-vdW-DF2 single point and bands in VASP, 2 runs (19 atoms): 719 to 3,136 s each on 32 vCPUs (AMD EPYC, Intel Xeon).", "rev-vdW-DF2 single point and bands with spin–orbit coupling in VASP (19 atoms): 8,527 s on 32 vCPUs (AMD EPYC).", "single point and bands in VASP, with no result as it ran out of memory: 2,700 s on 32 vCPUs (AMD EPYC).", "rev-vdW-DF2 single point and bands with spin–orbit coupling in VASP (19 atoms): 3,513 s on 60 vCPUs (Intel Xeon).", "rev-vdW-DF2 single points in VASP (9 atoms): 520 s on 8 vCPUs (Intel Xeon).", "optB86b-vdW relaxation in VASP (3 atoms): 157 s on 8 vCPUs (AMD EPYC).", "optB86b-vdW relaxation in VASP, 4 runs (10 to 19 atoms): 1,032 to 2,924 s each on 16 vCPUs (AMD EPYC, Intel Xeon).", "optB86b-vdW single point and bands in VASP, 2 runs (19 atoms): 1,176 to 1,473 s each on 32 vCPUs (AMD EPYC).", "optB86b-vdW single points in VASP (9 atoms): 793 s on 8 vCPUs (AMD EPYC).", "r²SCAN+rVV10 single points with spin in VASP, 2 runs (19 atoms): 2,818 to 3,519 s each on 32 vCPUs (AMD EPYC).", "r²SCAN+rVV10 single points of the layers, together and alone, in VASP, 2 runs (19 atoms): 1,638 to 1,727 s each on 32 vCPUs (Intel Xeon).", "HSE06-D3(BJ) single point in VASP, 2 runs (19 atoms): 903 to 1,670 s each on 32 vCPUs (AMD EPYC)."]}